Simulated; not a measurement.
{"series": "Wet etching by H₂F₃⁻, with 3 further water molecules: Si(OSiH₃)–OSiH₃, with OH or F on the centre", "what_changes": "the number of F groups on the centre", "about": "These values are gathered from the members' own records, and the series may have further members that aren't given here. A pair of members is compared in the methods that have both. The methods disagree on it if two put it in opposite orders, each by more than any stated margin, and it's otherwise too close to tell if one is within that margin. Signs are counted likewise. A percentage is null where the mean size is within the margin. Agreement between methods doesn't show that they're right.", "quantities": [{"quantity": "the free-energy barrier at 25 °C, in kJ/mol, as the largest rise from the separate reactants, their complex or an intermediate", "methods_and_checks": ["Each cluster is a free molecule, whose name gives the bond that breaks after a dash, or as atoms 1 and 2 of its SMILES, and one step's rate isn't a film's etch rate. The functionals' values are def2-TZVPD single points by PySCF 2.15.1, in SMD water unless another continuum is named, on B3LYP-D4's structures, which a learned potential proposed, and with B3LYP-D4's vibrations. Any CCSD(T) is Psi4 1.11's DLPNO, with MP2's correction to the basis limit and ωB97M-V's solvation. The separate reactants are the cluster alone, and the etchant with its waters, each at 1 mol/L but for water, which is pure. Every method's barrier is along the path whose top is the lowest found by ωB97M-V, though it may start from a minimum beside that path, and every method's highest free energy is on that same path, which needn't be the lowest by the other methods. These calculations missed their check against measurements. ωB97M-V's barriers are 13 kJ/mol (17%) off on average for molecules in water, and order 49 of 53 clearly different pairs rightly, but its differences are about as far off as the measured ones are large. Against films' etch rates it's 27 kJ/mol (30%) off for Si, Ge and their compounds, and 44 (54%) too low for metals' oxides. It orders only 24 of 35 clear pairs of films rightly, and wrongly makes nitride faster than silica in dilute HF, and Ge slower than Si in H₂O₂."], "members": [{"member": "Si(OSiH₃)(OH)₂–OSiH₃", "note": "Associative.", "ωB97M-V": 48.3, "PBE0-D3(BJ)": 57.6, "r²SCAN-D4": 41.5, "LC-ωPBE-D3(BJ)": 61.2, "ωB97M-V in C-PCM": 57.5}, {"member": "Si(OSiH₃)(OH)F–OSiH₃", "note": "Associative.", "ωB97M-V": 34.9, "PBE0-D3(BJ)": 44.9, "r²SCAN-D4": 30.9, "LC-ωPBE-D3(BJ)": 48.1, "ωB97M-V in C-PCM": 40.1}, {"member": "Si(OSiH₃)F₂–OSiH₃", "note": "Associative.", "ωB97M-V": 32.3, "PBE0-D3(BJ)": 40.0, "r²SCAN-D4": 25.3, "LC-ωPBE-D3(BJ)": 40.0, "ωB97M-V in C-PCM": 44.0}], "agreement": {"margin": 4.0, "all methods": {"on_each_member's_sign": {"agree": 3, "disagree": 0}, "on_each_pair's_order": {"agree": 2, "disagree": 0, "too_close_to_tell": 1}}, "PBE0-D3(BJ) against ωB97M-V": {"on_each_member's_sign": {"agree": 3, "disagree": 0}, "on_each_pair's_order": {"agree": 2, "disagree": 0, "too_close_to_tell": 1}, "mean_difference": 9.0, "mean_absolute_difference_as_percent_of_the_mean_size": 23.4, "mean_absolute_difference_in_changes_between_members_as_percent_of_their_mean_size": 14.4}, "r²SCAN-D4 against ωB97M-V": {"on_each_member's_sign": {"agree": 3, "disagree": 0}, "on_each_pair's_order": {"agree": 2, "disagree": 0, "too_close_to_tell": 1}, "mean_difference": -5.93, "mean_absolute_difference_as_percent_of_the_mean_size": 15.4, "mean_absolute_difference_in_changes_between_members_as_percent_of_their_mean_size": 18.7}, "LC-ωPBE-D3(BJ) against ωB97M-V": {"on_each_member's_sign": {"agree": 3, "disagree": 0}, "on_each_pair's_order": {"agree": 2, "disagree": 0, "too_close_to_tell": 1}, "mean_difference": 11.3, "mean_absolute_difference_as_percent_of_the_mean_size": 29.3, "mean_absolute_difference_in_changes_between_members_as_percent_of_their_mean_size": 34.4}, "ωB97M-V in C-PCM against ωB97M-V": {"on_each_member's_sign": {"agree": 3, "disagree": 0}, "on_each_pair's_order": {"agree": 2, "disagree": 0, "too_close_to_tell": 1}, "mean_difference": 8.7, "mean_absolute_difference_as_percent_of_the_mean_size": 22.6, "mean_absolute_difference_in_changes_between_members_as_percent_of_their_mean_size": 40.6}}}, {"quantity": "the path's highest free energy above the separate reactants at 25 °C, in kJ/mol", "methods_and_checks": ["Each cluster is a free molecule, whose name gives the bond that breaks after a dash, or as atoms 1 and 2 of its SMILES, and one step's rate isn't a film's etch rate. The functionals' values are def2-TZVPD single points by PySCF 2.15.1, in SMD water unless another continuum is named, on B3LYP-D4's structures, which a learned potential proposed, and with B3LYP-D4's vibrations. Any CCSD(T) is Psi4 1.11's DLPNO, with MP2's correction to the basis limit and ωB97M-V's solvation. The separate reactants are the cluster alone, and the etchant with its waters, each at 1 mol/L but for water, which is pure. Every method's barrier is along the path whose top is the lowest found by ωB97M-V, though it may start from a minimum beside that path, and every method's highest free energy is on that same path, which needn't be the lowest by the other methods. These calculations missed their check against measurements. ωB97M-V's barriers are 13 kJ/mol (17%) off on average for molecules in water, and order 49 of 53 clearly different pairs rightly, but its differences are about as far off as the measured ones are large. Against films' etch rates it's 27 kJ/mol (30%) off for Si, Ge and their compounds, and 44 (54%) too low for metals' oxides. It orders only 24 of 35 clear pairs of films rightly, and wrongly makes nitride faster than silica in dilute HF, and Ge slower than Si in H₂O₂."], "members": [{"member": "Si(OSiH₃)(OH)₂–OSiH₃", "ωB97M-V": 48.3, "PBE0-D3(BJ)": 57.6, "r²SCAN-D4": 41.5, "LC-ωPBE-D3(BJ)": 61.2, "ωB97M-V in C-PCM": 57.5}, {"member": "Si(OSiH₃)(OH)F–OSiH₃", "ωB97M-V": 34.9, "PBE0-D3(BJ)": 44.9, "r²SCAN-D4": 30.9, "LC-ωPBE-D3(BJ)": 48.1, "ωB97M-V in C-PCM": 40.1}, {"member": "Si(OSiH₃)F₂–OSiH₃", "ωB97M-V": 32.3, "PBE0-D3(BJ)": 40.0, "r²SCAN-D4": 25.3, "LC-ωPBE-D3(BJ)": 40.0, "ωB97M-V in C-PCM": 44.0}], "agreement": {"margin": 4.0, "all methods": {"on_each_member's_sign": {"agree": 3, "disagree": 0}, "on_each_pair's_order": {"agree": 2, "disagree": 0, "too_close_to_tell": 1}}, "PBE0-D3(BJ) against ωB97M-V": {"on_each_member's_sign": {"agree": 3, "disagree": 0}, "on_each_pair's_order": {"agree": 2, "disagree": 0, "too_close_to_tell": 1}, "mean_difference": 9.0, "mean_absolute_difference_as_percent_of_the_mean_size": 23.4, "mean_absolute_difference_in_changes_between_members_as_percent_of_their_mean_size": 14.4}, "r²SCAN-D4 against ωB97M-V": {"on_each_member's_sign": {"agree": 3, "disagree": 0}, "on_each_pair's_order": {"agree": 2, "disagree": 0, "too_close_to_tell": 1}, "mean_difference": -5.93, "mean_absolute_difference_as_percent_of_the_mean_size": 15.4, "mean_absolute_difference_in_changes_between_members_as_percent_of_their_mean_size": 18.7}, "LC-ωPBE-D3(BJ) against ωB97M-V": {"on_each_member's_sign": {"agree": 3, "disagree": 0}, "on_each_pair's_order": {"agree": 2, "disagree": 0, "too_close_to_tell": 1}, "mean_difference": 11.3, "mean_absolute_difference_as_percent_of_the_mean_size": 29.3, "mean_absolute_difference_in_changes_between_members_as_percent_of_their_mean_size": 34.4}, "ωB97M-V in C-PCM against ωB97M-V": {"on_each_member's_sign": {"agree": 3, "disagree": 0}, "on_each_pair's_order": {"agree": 2, "disagree": 0, "too_close_to_tell": 1}, "mean_difference": 8.7, "mean_absolute_difference_as_percent_of_the_mean_size": 22.6, "mean_absolute_difference_in_changes_between_members_as_percent_of_their_mean_size": 40.6}}}]}